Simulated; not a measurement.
{"series": "Ordered monolayers: R = octadecyl; bare tetragonal W₂N(001), of the β-Mo₂N type, with an N-rich top layer; 5.46 molecules per nm²", "what_changes": "the head", "about": "These values are gathered from the members' own records, and the series may have further members that aren't given here. A pair of members is compared in the methods that have both. The methods disagree on it if two put it in opposite orders, each by more than any stated margin, and it's otherwise too close to tell if one is within that margin. Signs are counted likewise. A percentage is null where the mean size is within the margin. Agreement between methods doesn't show that they're right.", "quantities": [{"quantity": "the energy of the equation, per molecule, in eV", "methods_and_checks": ["Plane-wave PAW DFT in VASP 6.6.1, at 0 K with no vibrations. rev-vdW-DF2 relaxed the structures, and r²SCAN+rVV10, optB88-vdW and BEEF-vdW are single points on those. These calculations missed our marks against measured monolayers, as their changes of work function are off by 69 to 87%, mostly too negative, and their energies are unchecked. A second, harder search of 55 random layers found a packing over 0.1 eV lower for 3 of them, by up to 0.3 eV (16%). It moved their changes of work function, which depend strongly on the packing, by about 0.14 eV (12%) on average, and by up to 1.6 eV."], "members": [{"member": "R–COOH → RCOO* + ½ H₂", "rev-vdW-DF2": -3.96, "r²SCAN+rVV10": -4.29, "optB88-vdW": -4.7, "BEEF-vdW": -3.21}, {"member": "R–NH₂ → RNH₂*", "rev-vdW-DF2": -2.56, "r²SCAN+rVV10": -2.75, "optB88-vdW": -3.18, "BEEF-vdW": -1.72}, {"member": "R–SH → RS* + ½ H₂", "rev-vdW-DF2": -3.26, "r²SCAN+rVV10": -3.42, "optB88-vdW": -3.89, "BEEF-vdW": -2.46}], "agreement": {"margin": 0.1, "all methods": {"on_each_member's_sign": {"agree": 3, "disagree": 0}, "on_each_pair's_order": {"agree": 3, "disagree": 0}}, "r²SCAN+rVV10 against rev-vdW-DF2": {"on_each_member's_sign": {"agree": 3, "disagree": 0}, "on_each_pair's_order": {"agree": 3, "disagree": 0}, "mean_difference": -0.227, "mean_absolute_difference_as_percent_of_the_mean_size": 7.0, "mean_absolute_difference_in_changes_between_members_as_percent_of_their_mean_size": 12.1}, "optB88-vdW against rev-vdW-DF2": {"on_each_member's_sign": {"agree": 3, "disagree": 0}, "on_each_pair's_order": {"agree": 3, "disagree": 0}, "mean_difference": -0.663, "mean_absolute_difference_as_percent_of_the_mean_size": 20.3, "mean_absolute_difference_in_changes_between_members_as_percent_of_their_mean_size": 8.6}, "BEEF-vdW against rev-vdW-DF2": {"on_each_member's_sign": {"agree": 3, "disagree": 0}, "on_each_pair's_order": {"agree": 3, "disagree": 0}, "mean_difference": 0.797, "mean_absolute_difference_as_percent_of_the_mean_size": 24.4, "mean_absolute_difference_in_changes_between_members_as_percent_of_their_mean_size": 6.4}}}, {"quantity": "the change of work function, in eV"}]}